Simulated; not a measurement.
{"series": "Pairs of an interstitial C with a defect on a site of Si in 4H-SiC, at the charge +2", "what_changes": "the partner", "about": "These values are gathered from the members' own records, and the series may have further members that aren't given here. A pair of members is compared in the methods that have both. The methods disagree on it if two put it in opposite orders, each by more than any stated margin, and it's otherwise too close to tell if one is within that margin. Signs are counted likewise. A percentage is null where the mean size is within the margin. Agreement between methods doesn't show that they're right.", "quantities": [{"quantity": "the relaxation volume with the Fermi level tied to the conduction band's edge, in Å³", "methods_and_checks": ["Plane-wave PAW DFT, from supercells' stresses, with each method on its own lattice. Against measurements, and as a share of their mean size, HSE06 missed the volumes of 12 dopants in Si, Ge, GaAs and diamond by 20% on average, the pressure shifts of 16 levels in Si, Ge, GaAs and InP by 19%, and the traceless dipoles of 6 defects in Si and diamond by 26%, with every clear sign right. Most of those levels' shifts are largely the band's own. No other host was checked, and so no oxide or nitride."], "members": [{"member": "C on a site of Si", "HSE06": 1.0, "DD-r²SCAN": 1.4, "r²SCAN": 1.5}, {"member": "Ti on a site of Si", "HSE06": 15.1, "DD-r²SCAN": 15.5, "r²SCAN": 15.6}], "agreement": {"margin": 0.7, "all methods": {"on_each_member's_sign": {"agree": 2, "disagree": 0}, "on_each_pair's_order": {"agree": 1, "disagree": 0}}, "DD-r²SCAN against HSE06": {"on_each_member's_sign": {"agree": 2, "disagree": 0}, "on_each_pair's_order": {"agree": 1, "disagree": 0}, "mean_difference": 0.4, "mean_absolute_difference_as_percent_of_the_mean_size": 5.0, "mean_absolute_difference_in_changes_between_members_as_percent_of_their_mean_size": 0.0}, "r²SCAN against HSE06": {"on_each_member's_sign": {"agree": 2, "disagree": 0}, "on_each_pair's_order": {"agree": 1, "disagree": 0}, "mean_difference": 0.5, "mean_absolute_difference_as_percent_of_the_mean_size": 6.2, "mean_absolute_difference_in_changes_between_members_as_percent_of_their_mean_size": 0.0}}}]}